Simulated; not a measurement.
{"material": "amorphous Si₆₂Sc₂₂Al₁₁Ta₅ oxide", "family": "silicate, aluminate and oxynitride glasses", "design": {"Al": 11, "Mg": 0, "Sr": 0, "La": 0, "Y": 0, "Sc": 22, "Ta": 5, "Ti": 0, "nitrogen": 0}, "nominal_atomic_percent": {"Si": 21.68, "Sc": 7.69, "Al": 3.85, "Ta": 1.75, "O": 65.03}, "method": "One small cell of this glass, which a learned potential quenched from the melt. r²SCAN in the DFT code relaxed the atoms without spin, in a cell whose volume the potential had set, and HSE06 was run on the result. A gap lies between a cell's highest filled and lowest empty levels at Γ, so tail and defect states count. The formation energy is from the elements' crystals and O₂ and N₂ molecules, with no correction. The quench is many orders of magnitude faster than any real melt's, and the glass has no hydrogen or pores, so a deposited film may be denser or lighter. This composition may crystallise or unmix when it is really melted.", "check_against_measurements": "None of these values has been checked against measurements.", "atoms_in_the_cell": {"Al": 3, "O": 52, "Sc": 6, "Si": 18, "Ta": 1}, "shows_crystalline_order": false, "formation_energy_ev_per_atom": -3.056, "r2scan_gap_ev": 4.299, "hse06_gap_ev": 5.494, "relaxation": {"converged": true, "steps": 7, "energy_change_ev": -0.124, "largest_force_left_ev_per_angstrom": 0.056}, "structure_from_the_learned_potential": {"cubic_cell_side_angstrom": 10.446, "positions_angstrom": {"Al": [[2.449, 9.589, 0.96], [9.037, 2.308, 7.626], [5.241, 8.802, 9.928]], "O": [[5.216, 4.778, 10.075], [9.669, 3.939, 3.567], [0.316, 5.804, 9.451], [3.988, 7.478, 10.22], [5.792, 7.176, 8.727], [9.263, 3.567, 8.85], [5.506, 6.136, 5.384], [7.452, 9.388, 6.661], [2.634, 8.225, 2.192], [3.993, 10.038, 10.425], [5.089, 9.572, 3.742], [2.867, 2.235, 3.967], [4.1, 2.212, 9.419], [8.505, 0.192, 0.397], [2.057, 7.565, 7.746], [1.804, 0.605, 10.283], [8.803, 8.582, 1.945], [8.966, 8.527, 9.651], [1.473, 7.782, 5.181], [7.7, 4.682, 5.116], [8.53, 2.217, 2.025], [6.23, 9.82, 8.8], [10.014, 4.096, 0.917], [2.332, 5.86, 0.921], [0.892, 6.45, 3.066], [5.211, 10.413, 6.507], [1.414, 3.47, 9.574], [7.22, 1.625, 7.558], [10.158, 5.711, 5.337], [3.076, 0.293, 8.027], [7.074, 7.636, 3.869], [1.37, 8.554, 10.307], [6.605, 8.554, 0.541], [3.278, 5.587, 8.838], [6.361, 0.722, 1.833], [2.698, 0.023, 5.464], [5.575, 1.633, 4.141], [7.513, 6.784, 6.685], [2.478, 0.211, 2.413], [9.865, 0.843, 8.127], [3.127, 2.711, 1.471], [3.9, 8.11, 5.696], [3.568, 6.142, 3.369], [6.996, 2.369, 10.299], [9.612, 8.187, 4.299], [4.032, 2.168, 6.272], [7.636, 10.135, 3.849], [6.271, 4.466, 7.401], [9.506, 3.127, 6.144], [2.951, 5.716, 5.901], [0.683, 2.13, 2.395], [4.622, 4.023, 4.501]], "Sc": [[3.096, 9.279, 4.016], [5.997, 8.29, 5.34], [7.579, 8.021, 8.18], [5.963, 3.144, 8.864], [10.385, 10.263, 9.568], [3.146, 3.875, 10.372]], "Si": [[0.221, 6.978, 4.466], [8.129, 9.002, 0.552], [3.264, 0.823, 9.54], [6.163, 0.305, 3.387], [4.714, 6.177, 9.432], [3.676, 0.594, 6.574], [9.859, 3.122, 2.208], [2.354, 6.616, 2.366], [9.288, 4.308, 5.094], [7.565, 1.454, 1.003], [2.276, 1.851, 2.508], [6.779, 5.415, 6.222], [2.614, 7.287, 6.257], [4.117, 5.505, 4.772], [8.266, 8.618, 3.494], [4.287, 2.48, 4.68], [6.592, 0.125, 7.391], [10.434, 4.17, 9.762]], "Ta": [[1.87, 6.868, 9.554]]}}, "structure_relaxed_by_dft": {"cubic_cell_side_angstrom": 10.446, "positions_angstrom": {"Al": [[2.465, 9.556, 0.956], [9.044, 2.319, 7.611], [5.255, 8.807, 9.951]], "O": [[5.22, 4.779, 10.086], [9.708, 3.956, 3.571], [0.319, 5.804, 9.434], [3.999, 7.481, 10.225], [5.824, 7.164, 8.763], [9.269, 3.562, 8.855], [5.501, 6.118, 5.313], [7.44, 9.376, 6.675], [2.665, 8.203, 2.193], [3.999, 10.048, 10.44], [5.112, 9.537, 3.747], [2.818, 2.226, 3.96], [4.095, 2.211, 9.409], [8.482, 0.241, 0.388], [2.053, 7.537, 7.721], [1.794, 0.587, 10.28], [8.821, 8.65, 1.942], [8.942, 8.585, 9.647], [1.508, 7.761, 5.154], [7.715, 4.673, 5.12], [8.508, 2.254, 2.039], [6.244, 9.807, 8.812], [10.007, 4.111, 0.919], [2.319, 5.839, 0.899], [0.882, 6.451, 3.042], [5.219, 0.004, 6.538], [1.426, 3.476, 9.612], [7.249, 1.614, 7.578], [10.136, 5.746, 5.326], [3.073, 0.276, 8.037], [7.136, 7.647, 3.866], [1.404, 8.511, 10.318], [6.607, 8.569, 0.585], [3.286, 5.596, 8.856], [6.356, 0.735, 1.86], [2.735, 0.032, 5.458], [5.521, 1.601, 4.159], [7.441, 6.801, 6.654], [2.458, 0.187, 2.413], [9.885, 0.864, 8.144], [3.11, 2.673, 1.466], [3.923, 8.103, 5.706], [3.535, 6.081, 3.34], [6.954, 2.377, 10.309], [9.65, 8.223, 4.283], [3.981, 2.184, 6.279], [7.638, 10.156, 3.87], [6.24, 4.466, 7.371], [9.539, 3.142, 6.146], [2.98, 5.697, 5.894], [0.66, 2.118, 2.349], [4.608, 3.989, 4.485]], "Sc": [[3.119, 9.275, 4.028], [6.039, 8.232, 5.34], [7.568, 8.009, 8.179], [5.952, 3.183, 8.886], [10.362, 10.314, 9.583], [3.153, 3.86, 10.408]], "Si": [[0.233, 6.987, 4.442], [8.118, 9.051, 0.549], [3.257, 0.822, 9.546], [6.156, 0.3, 3.409], [4.722, 6.182, 9.449], [3.684, 0.607, 6.585], [9.851, 3.138, 2.206], [2.345, 6.604, 2.339], [9.302, 4.318, 5.09], [7.537, 1.485, 1.021], [2.246, 1.828, 2.502], [6.758, 5.403, 6.184], [2.64, 7.264, 6.236], [4.105, 5.47, 4.734], [8.299, 8.662, 3.489], [4.235, 2.456, 4.685], [6.6, 0.128, 7.411], [10.436, 4.163, 9.78]], "Ta": [[1.874, 6.84, 9.53]]}}, "run_times": ["a learned potential's quench at 7 K/ps in LAMMPS, 4 melts to a run, 4 runs (398 to 403 atoms): 3,270 to 4,463 s each on 4 vCPUs (AMD EPYC).", "a learned potential's quench of 6 small cells in LAMMPS (80 atoms): 206 s on 4 vCPUs (AMD EPYC).", "r²SCAN relaxation, 6 runs (77 to 83 atoms): 21 to 101 s each on 16 vCPUs (AMD EPYC, Intel Xeon).", "r²SCAN single point, 6 runs (77 to 83 atoms): 4 to 25 s each on 16 vCPUs (AMD EPYC, Intel Xeon).", "HSE06 single point, 6 runs (77 to 83 atoms): 15 to 41 s each on 16 vCPUs (AMD EPYC, Intel Xeon)."]}